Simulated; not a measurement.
{"material": "Pbam PbZrO₃(001) on Pbcn Rh₂S₃(100)", "family": "junctions of semiconductors and insulators", "design": {"substrate": "Rh2S3", "film": "PbZrO3", "fit": 1}, "method": "One abrupt interface between two stoichiometric slabs in vacuum, at 0 K, with the film strained to the substrate. Indices are on the axes of each space group's standard setting. Each crystal was relaxed beforehand in r²SCAN+rVV10 in VASP. The learned potential PET-MAD ranked its faces and endings, and with D3 chose the arrangement, and but for magnetic metals and some other magnets set the film's thinning and inner displacements and each slab's far face, which DFT holds as they are. r²SCAN+rVV10 in our DFT code (PAW, 480 eV, dipole correction) relaxed up to 6 Å on each side of the interface, and the same atoms of each slab alone, for up to three pairs of endings. The values are those of the pair with the highest work of separation less the cost of its two cuts, which is the potential's less what the bare slabs gain in DFT. Band edges are those of the unstrained bulk crystals in HSE06, plus any spin–orbit shift from r²SCAN in VASP, lined up by the atoms' potentials in each slab's middle, and followed to the interface along any field there.", "check_against_measurements": {"summary": "The valence offsets were compared with published measurements on 103 pairs, whatever face was measured, and the conduction offsets on 40, many of them derived from measured gaps. They were 0.91 and 0.93 eV off (root mean square). Half of the valence offsets were within 0.38 eV, but 19 missed by over 1 eV, and the worst by 3.9 eV. Sorted afterwards, those with a face that is said to be made neutral by a partly filled plane, or with a warning of a field, did no better than predicting no change, and those with a gap of over 6 eV were about 1.2 eV off. The work and the dipole are unchecked. About a fifth of the library was added after this comparison: most of its magnets, ordered alloys and semimetals, every crystal of over 24 atoms, and those with Pr, Nd or a noble gas.", "properties": {"valence offset": {"bar": "missed, with a mean error in a change of 0.92 eV, against a bar of 0.35 and 1.76 for predicting no change", "least_change_taken_as_resolved": "0.95 eV"}, "conduction offset": {"bar": "missed, with a mean error in a change of 0.70 eV, against a bar of 0.35 and 1.42 for predicting no change", "least_change_taken_as_resolved": "0.95 eV"}}}, "warnings": ["Only those faces of PbZrO₃ that have small cells were tried, so it may have one of lower energy.", "Nothing tests how far the two crystals would react in time, or whether this interface could be grown. Other faces, endings or oxygen contents can give very different values."], "substrate": {"formula": "Rh2S3", "space_group": "Pbcn", "lattice_lengths_A": [8.486, 5.989, 6.145], "face": "(100)", "cells_in_the_ending": 1, "outer_planes_before_relaxing": "S₂, Rh₂ at 0.4 Å, S₂ at 1.3 Å, Rh₂ at 2.2 Å", "on_the_relaxed_bare_face": "each element's outermost atom lies at a depth of 0.0 Å for S and 0.5 Å for Rh", "hse06_gap_eV": 1.14, "r2scan_rvv10_gap_without_spin_orbit_coupling_eV": 0.46, "spin_orbit_coupling_included": true, "bare_ionisation_energy_eV": 5.7, "bare_electron_affinity_eV": 4.55}, "film": {"formula": "PbZrO3", "space_group": "Pbam", "lattice_lengths_A": [5.88, 11.804, 8.193], "face": "(001)", "cells_in_the_ending": 1, "outer_planes_before_relaxing": "Pb₄O₄, Zr₄O₄ at 1.9 Å, O₄ at 2.3 Å", "on_the_relaxed_bare_face": "each element's outermost atom lies at a depth of 0.0 Å for O, 0.0 Å for Pb and 1.9 Å for Zr", "note": "The lattice lengths are the unstrained crystal's, and the bare levels the strained film's.", "hse06_gap_eV": 3.53, "r2scan_rvv10_gap_without_spin_orbit_coupling_eV": 3.12, "spin_orbit_coupling_included": true, "bare_ionisation_energy_eV": 5.6, "bare_electron_affinity_eV": 2.07}, "fit": "1 cell of PbZrO₃(001) on 2 of Rh₂S₃(100), with [100] along [010], in 73.6 Å² and 240 atoms; the film is strained by +4.1% and +1.8% in the plane and −1.9% along its normal", "values": {"valence_offset_eV": -1.49, "conduction_offset_eV": 0.89, "work_of_separation_J_per_m2": 1.04, "shortest_distance_across_A": 2.19, "interface_dipole_eV": -1.59, "alignment": "straddling (type I), with the lower conduction edge in Rh₂S₃ and the higher valence edge in Rh₂S₃"}, "standard_errors": {"work_of_separation_J_per_m2": 0.04, "valence_offset_eV": 0.45, "conduction_offset_eV": 0.45, "interface_dipole_eV": 0.49, "shortest_distance_across_A": 0.03}, "definitions": {"valence_offset_eV": "The film's valence edge less the substrate's.", "conduction_offset_eV": "The film's conduction edge less the substrate's.", "work_of_separation_J_per_m2": "The energy to part the interface into two relaxed slabs, with the film still strained.", "shortest_distance_across_A": "The shortest distance between an atom of the substrate and one of the film.", "interface_dipole_eV": "How far joining raises the film's levels against the substrate's, from where a common vacuum level puts them.", "standard_errors": "Rough allowances for tied endings, a field in a slab, charge in r²SCAN's bands or a semimetal's gap on the k-mesh. They aren't statistical, and leave out the method's own error."}, "search": ["the learned potential PET-MAD, with D3's dispersion, relaxed 30 placings of 3 pairs of endings, and has a work of separation of 1.01 J/m² for this one", "Rh₂S₃ ends, before relaxing and in one cell of its face, in S₂, Rh₂ at 0.4 Å, S₂ at 1.3 Å, Rh₂ at 2.2 Å", "PbZrO₃ ends, before relaxing and in one cell of its face, in Pb₄O₄, Zr₄O₄ at 1.9 Å, O₄ at 2.3 Å"], "other_endings": ["in the same DFT with PbZrO₃ ending in Zr₄O₄, O₄ at 0.5 Å, Pb₄O₄ at 2.3 Å, which ranks 0.07 J/m² behind: valence offset −0.60 eV, conduction offset +1.79 eV, dipole −0.62 eV and work of separation 0.97 J/m², with a bare ionisation energy of 5.67 eV for PbZrO₃ and O–Rh nearest across (its joined cell's furthest atom, of O, moved 0.63 Å)", "in the same DFT with PbZrO₃ ending in O₄, Zr₄O₄ at 0.5 Å, Pb₄O₄ at 2.4 Å, which ranks 0.07 J/m² behind: valence offset −0.61 eV, conduction offset +1.78 eV, dipole −0.60 eV and work of separation 0.95 J/m², with a bare ionisation energy of 5.71 eV for PbZrO₃ and O–Rh nearest across (its joined cell's furthest atom, of O, moved 0.56 Å)", "another pair of endings ties with the first, in this ranking or in the potential's alone, so its values could have come first"], "bonding": "shortest distance across 2.19 Å (O–Rh, the film's atom first); contacts within 1.17 times their covalent radii and 0.7 Å of both atoms' shortest: O–Rh 5.4 per nm² at 2.19–2.24 Å, Pb–S 5.4 per nm² at 2.86–2.93 Å", "structure": {"cell_A": [[5.989, 0.0, 0.0], [0.0, 12.289, 0.0], [0.0, 0.0, 61.44]], "symbols": "S S Rh Rh S S Rh Rh S S S S Rh Rh S S Rh Rh S S S S Rh Rh S S Rh Rh S S S S Rh Rh S S Rh Rh S S S S Rh Rh S S Rh Rh S S S S Rh Rh S S Rh Rh S S S S Rh Rh S S Rh Rh S S S S Rh Rh S S Rh Rh S S S S Rh Rh S S Rh Rh S S S S Rh Rh S S Rh Rh S S S S Rh Rh S S Rh Rh S S S S Rh Rh S S Rh Rh S S O O O O Zr Zr Zr Zr O O O O Pb Pb Pb Pb O O O O O O O O Zr Zr Zr Zr O O O O Pb Pb Pb Pb O O O O O O O O Zr Zr Zr Zr O O O O Pb Pb Pb Pb O O O O O O O O Zr Zr Zr Zr O O O O Pb Pb Pb Pb O O O O O O O O Zr Zr Zr Zr O O O O Pb Pb Pb Pb O O O O O O O O Zr Zr Zr Zr O O O O Pb Pb Pb Pb O O O O", "substrate_atoms": 120, "positions_from_the_learned_potential_A": [[3.63, 0.63, 6.77], [2.35, 3.71, 6.76], [4.38, 2.78, 7.28], [1.6, 5.85, 7.28], [0.33, 1.49, 8.0], [5.65, 4.56, 8.0], [1.5, 3.26, 8.97], [4.49, 0.19, 8.97], [2.37, 5.47, 9.39], [3.62, 2.39, 9.39], [0.65, 2.42, 11.0], [5.33, 5.49, 11.0], [1.48, 0.2, 11.38], [4.51, 3.27, 11.38], [2.71, 4.61, 12.29], [3.28, 1.54, 12.29], [4.5, 5.94, 13.19], [1.49, 2.87, 13.19], [5.34, 3.73, 13.58], [0.65, 0.65, 13.58], [3.65, 0.65, 15.24], [2.34, 3.73, 15.24], [4.48, 2.87, 15.63], [1.51, 5.94, 15.63], [0.29, 1.54, 16.53], [5.7, 4.61, 16.53], [1.51, 3.27, 17.44], [4.48, 0.2, 17.44], [2.34, 5.49, 17.82], [3.65, 2.42, 17.82], [0.65, 2.42, 19.49], [5.34, 5.49, 19.49], [1.49, 0.2, 19.87], [4.5, 3.27, 19.87], [2.71, 4.61, 20.77], [3.28, 1.54, 20.77], [4.5, 5.94, 21.68], [1.49, 2.87, 21.68], [5.34, 3.73, 22.06], [0.65, 0.65, 22.06], [3.65, 0.65, 23.73], [2.34, 3.73, 23.73], [4.48, 2.87, 24.11], [1.51, 5.94, 24.11], [0.29, 1.54, 25.02], [5.7, 4.61, 25.02], [1.52, 3.26, 25.93], [4.48, 0.19, 25.93], [2.34, 5.49, 26.3], [3.65, 2.41, 26.3], [0.68, 2.41, 27.95], [5.31, 5.48, 27.96], [1.48, 0.17, 28.33], [4.52, 3.24, 28.33], [2.68, 4.54, 29.29], [3.32, 1.47, 29.29], [4.53, 5.85, 30.12], [1.47, 2.75, 30.12], [5.39, 3.71, 30.46], [0.62, 0.63, 30.47], [3.63, 6.78, 6.77], [2.35, 9.86, 6.76], [4.38, 8.92, 7.28], [1.6, 12.0, 7.28], [0.33, 7.63, 8.0], [5.65, 10.7, 8.0], [1.5, 9.41, 8.97], [4.49, 6.33, 8.97], [2.37, 11.61, 9.39], [3.62, 8.54, 9.39], [0.65, 8.56, 11.0], [5.33, 11.63, 11.0], [1.48, 6.34, 11.38], [4.51, 9.41, 11.38], [2.71, 10.75, 12.29], [3.28, 7.68, 12.29], [4.5, 12.09, 13.19], [1.49, 9.02, 13.19], [5.34, 9.87, 13.58], [0.65, 6.8, 13.58], [3.65, 6.8, 15.24], [2.34, 9.87, 15.24], [4.48, 9.02, 15.63], [1.51, 12.09, 15.63], [0.29, 7.68, 16.53], [5.7, 10.75, 16.53], [1.51, 9.42, 17.44], [4.48, 6.35, 17.44], [2.34, 11.63, 17.82], [3.65, 8.56, 17.82], [0.65, 8.56, 19.49], [5.34, 11.63, 19.49], [1.49, 6.35, 19.87], [4.5, 9.42, 19.87], [2.71, 10.75, 20.77], [3.28, 7.68, 20.77], [4.5, 12.09, 21.68], [1.49, 9.02, 21.68], [5.34, 9.87, 22.06], [0.65, 6.8, 22.06], [3.65, 6.8, 23.73], [2.34, 9.87, 23.73], [4.48, 9.02, 24.11], [1.51, 12.09, 24.11], [0.29, 7.68, 25.02], [5.7, 10.75, 25.02], [1.52, 9.41, 25.93], [4.48, 6.34, 25.93], [2.34, 11.63, 26.3], [3.65, 8.56, 26.3], [0.67, 8.55, 27.95], [5.32, 11.62, 27.96], [1.48, 6.31, 28.33], [4.51, 9.38, 28.33], [2.68, 10.68, 29.29], [3.31, 7.61, 29.29], [4.54, 11.99, 30.12], [1.45, 8.9, 30.12], [5.37, 9.84, 30.47], [0.61, 6.78, 30.46], [0.01, 10.18, 54.67], [0.09, 3.9, 54.67], [3.09, 4.03, 54.68], [3.01, 10.04, 54.67], [1.37, 8.72, 54.4], [4.71, 5.35, 54.4], [1.72, 2.58, 54.4], [4.37, 11.5, 54.39], [0.05, 7.04, 54.4], [3.03, 0.88, 54.4], [0.04, 0.89, 54.14], [3.05, 7.03, 54.14], [1.27, 11.88, 52.66], [4.82, 2.2, 52.64], [4.26, 8.35, 52.66], [1.82, 5.75, 52.64], [1.55, 2.71, 52.49], [4.54, 11.36, 52.49], [4.55, 5.21, 52.49], [1.55, 8.85, 52.49], [0.05, 0.9, 50.91], [3.05, 7.03, 50.91], [0.06, 7.04, 50.57], [3.04, 0.89, 50.57], [4.64, 5.51, 50.43], [1.45, 8.57, 50.43], [4.44, 11.66, 50.43], [1.65, 2.43, 50.43], [5.88, 3.87, 50.18], [0.21, 10.2, 50.18], [3.21, 10.01, 50.18], [2.88, 4.06, 50.19], [1.23, 11.52, 48.43], [4.86, 2.55, 48.43], [4.23, 8.7, 48.43], [1.87, 5.38, 48.43], [1.24, 2.11, 48.43], [4.85, 11.97, 48.43], [4.23, 5.82, 48.43], [1.86, 8.25, 48.43], [0.21, 10.2, 46.69], [5.88, 3.87, 46.68], [2.89, 4.06, 46.68], [3.2, 10.02, 46.68], [1.44, 8.56, 46.42], [4.65, 5.52, 46.42], [1.66, 2.41, 46.42], [4.43, 11.66, 46.42], [0.05, 7.04, 46.25], [3.04, 0.89, 46.25], [0.05, 0.89, 46.05], [3.04, 7.04, 46.05], [1.18, 11.71, 44.42], [4.91, 2.37, 44.41], [4.18, 8.51, 44.42], [1.91, 5.56, 44.41], [1.36, 2.79, 44.42], [4.73, 11.28, 44.42], [4.35, 5.14, 44.41], [1.74, 8.93, 44.42], [0.05, 0.9, 42.78], [3.05, 7.04, 42.78], [0.05, 7.04, 42.58], [3.04, 0.89, 42.58], [4.65, 5.52, 42.41], [1.44, 8.56, 42.41], [4.44, 11.66, 42.41], [1.66, 2.41, 42.41], [5.88, 3.87, 42.15], [0.21, 10.2, 42.14], [3.21, 10.01, 42.15], [2.88, 4.06, 42.15], [1.23, 11.52, 40.4], [4.86, 2.55, 40.4], [4.23, 8.7, 40.4], [1.87, 5.38, 40.4], [1.24, 2.11, 40.4], [4.85, 11.97, 40.4], [4.23, 5.82, 40.4], [1.86, 8.25, 40.4], [0.21, 10.2, 38.65], [5.88, 3.87, 38.65], [2.89, 4.06, 38.65], [3.2, 10.02, 38.65], [1.44, 8.56, 38.39], [4.65, 5.52, 38.39], [1.66, 2.41, 38.39], [4.43, 11.66, 38.39], [0.05, 7.04, 38.22], [3.04, 0.89, 38.21], [0.05, 0.89, 38.01], [3.04, 7.04, 38.01], [1.2, 11.57, 36.4], [4.89, 2.26, 36.38], [4.13, 8.4, 36.39], [1.95, 5.38, 36.31], [1.38, 2.77, 36.38], [4.78, 11.38, 36.39], [4.42, 5.25, 36.36], [1.64, 8.92, 36.37], [0.12, 0.87, 34.55], [3.05, 7.14, 34.64], [0.05, 6.97, 34.36], [3.14, 0.98, 34.58], [4.67, 5.35, 34.31], [1.41, 8.49, 34.36], [4.51, 11.52, 34.33], [1.61, 2.33, 34.36], [5.96, 3.84, 34.12], [0.09, 10.14, 34.15], [3.06, 10.14, 34.34], [2.91, 4.12, 34.41], [1.77, 11.15, 32.47], [4.36, 2.02, 32.51], [4.22, 8.19, 32.56], [1.81, 5.03, 32.45], [2.02, 2.61, 32.3], [4.16, 11.95, 32.31], [4.07, 5.79, 32.33], [1.93, 8.75, 32.32]], "relaxed_positions_A": [[3.63, 0.63, 6.77], [2.35, 3.71, 6.76], [4.38, 2.78, 7.28], [1.6, 5.85, 7.28], [0.33, 1.49, 8.0], [5.65, 4.56, 8.0], [1.5, 3.26, 8.97], [4.49, 0.19, 8.97], [2.37, 5.47, 9.39], [3.62, 2.39, 9.39], [0.65, 2.42, 11.0], [5.33, 5.49, 11.0], [1.48, 0.2, 11.38], [4.51, 3.27, 11.38], [2.71, 4.61, 12.29], [3.28, 1.54, 12.29], [4.5, 5.94, 13.19], [1.49, 2.87, 13.19], [5.34, 3.73, 13.58], [0.65, 0.65, 13.58], [3.65, 0.65, 15.24], [2.34, 3.73, 15.24], [4.48, 2.87, 15.63], [1.51, 5.94, 15.63], [0.29, 1.54, 16.53], [5.7, 4.61, 16.53], [1.51, 3.27, 17.44], [4.48, 0.2, 17.44], [2.34, 5.49, 17.82], [3.65, 2.42, 17.82], [0.65, 2.42, 19.49], [5.34, 5.49, 19.49], [1.49, 0.2, 19.87], [4.5, 3.27, 19.87], [2.71, 4.61, 20.77], [3.28, 1.54, 20.77], [4.5, 5.94, 21.68], [1.49, 2.87, 21.68], [5.34, 3.73, 22.06], [0.65, 0.65, 22.06], [3.65, 0.65, 23.73], [2.34, 3.73, 23.73], [4.48, 2.87, 24.11], [1.51, 5.94, 24.11], [0.29, 1.54, 25.02], [5.7, 4.61, 25.02], [1.51, 3.27, 25.92], [4.48, 0.2, 25.92], [2.34, 5.48, 26.31], [3.65, 2.41, 26.31], [0.68, 2.42, 27.96], [5.31, 5.49, 27.96], [1.48, 0.18, 28.34], [4.51, 3.25, 28.34], [2.68, 4.55, 29.31], [3.31, 1.47, 29.3], [4.53, 5.84, 30.12], [1.47, 2.74, 30.12], [5.39, 3.72, 30.49], [0.61, 0.64, 30.5], [3.63, 6.78, 6.77], [2.35, 9.86, 6.76], [4.38, 8.92, 7.28], [1.6, 12.0, 7.28], [0.33, 7.63, 8.0], [5.65, 10.7, 8.0], [1.5, 9.41, 8.97], [4.49, 6.33, 8.97], [2.37, 11.61, 9.39], [3.62, 8.54, 9.39], [0.65, 8.56, 11.0], [5.33, 11.63, 11.0], [1.48, 6.34, 11.38], [4.51, 9.41, 11.38], [2.71, 10.75, 12.29], [3.28, 7.68, 12.29], [4.5, 12.09, 13.19], [1.49, 9.02, 13.19], [5.34, 9.87, 13.58], [0.65, 6.8, 13.58], [3.65, 6.8, 15.24], [2.34, 9.87, 15.24], [4.48, 9.02, 15.63], [1.51, 12.09, 15.63], [0.29, 7.68, 16.53], [5.7, 10.75, 16.53], [1.51, 9.42, 17.44], [4.48, 6.35, 17.44], [2.34, 11.63, 17.82], [3.65, 8.56, 17.82], [0.65, 8.56, 19.49], [5.34, 11.63, 19.49], [1.49, 6.35, 19.87], [4.5, 9.42, 19.87], [2.71, 10.75, 20.77], [3.28, 7.68, 20.77], [4.5, 12.09, 21.68], [1.49, 9.02, 21.68], [5.34, 9.87, 22.06], [0.65, 6.8, 22.06], [3.65, 6.8, 23.73], [2.34, 9.87, 23.73], [4.48, 9.02, 24.11], [1.51, 12.09, 24.11], [0.29, 7.68, 25.02], [5.7, 10.75, 25.02], [1.51, 9.42, 25.92], [4.47, 6.35, 25.92], [2.34, 11.63, 26.31], [3.65, 8.56, 26.31], [0.67, 8.56, 27.96], [5.32, 11.63, 27.96], [1.48, 6.33, 28.34], [4.51, 9.4, 28.34], [2.68, 10.69, 29.31], [3.3, 7.62, 29.3], [4.54, 11.98, 30.12], [1.45, 8.89, 30.12], [5.37, 9.86, 30.5], [0.6, 6.79, 30.49], [0.01, 10.16, 54.65], [0.09, 3.88, 54.66], [3.09, 4.01, 54.66], [3.01, 10.02, 54.65], [1.37, 8.71, 54.38], [4.71, 5.34, 54.38], [1.72, 2.57, 54.38], [4.37, 11.49, 54.38], [0.05, 7.03, 54.38], [3.03, 0.87, 54.38], [0.04, 0.88, 54.12], [3.05, 7.02, 54.12], [1.27, 11.87, 52.64], [4.82, 2.19, 52.62], [4.26, 8.33, 52.64], [1.82, 5.73, 52.62], [1.55, 2.7, 52.47], [4.54, 11.34, 52.47], [4.55, 5.2, 52.47], [1.55, 8.83, 52.47], [0.05, 0.88, 50.89], [3.05, 7.02, 50.89], [0.06, 7.02, 50.55], [3.04, 0.88, 50.55], [4.64, 5.5, 50.41], [1.45, 8.56, 50.41], [4.44, 11.64, 50.41], [1.65, 2.41, 50.41], [5.88, 3.85, 50.17], [0.21, 10.19, 50.16], [3.21, 10.0, 50.16], [2.88, 4.05, 50.17], [1.23, 11.51, 48.41], [4.86, 2.54, 48.41], [4.23, 8.68, 48.41], [1.87, 5.36, 48.41], [1.24, 2.09, 48.41], [4.85, 11.96, 48.41], [4.23, 5.81, 48.41], [1.86, 8.23, 48.41], [0.21, 10.19, 46.67], [5.88, 3.86, 46.66], [2.89, 4.05, 46.66], [3.2, 10.0, 46.66], [1.44, 8.54, 46.4], [4.65, 5.5, 46.4], [1.66, 2.4, 46.4], [4.43, 11.65, 46.4], [0.05, 7.03, 46.23], [3.04, 0.87, 46.23], [0.05, 0.88, 46.03], [3.04, 7.02, 46.03], [1.18, 11.7, 44.4], [4.91, 2.36, 44.4], [4.18, 8.49, 44.4], [1.91, 5.55, 44.4], [1.36, 2.77, 44.4], [4.73, 11.27, 44.4], [4.35, 5.13, 44.4], [1.74, 8.92, 44.4], [0.05, 0.88, 42.76], [3.05, 7.02, 42.76], [0.05, 7.02, 42.56], [3.04, 0.88, 42.56], [4.65, 5.51, 42.39], [1.44, 8.54, 42.39], [4.44, 11.65, 42.39], [1.65, 2.4, 42.39], [5.88, 3.85, 42.13], [0.21, 10.19, 42.12], [3.21, 10.0, 42.13], [2.88, 4.05, 42.13], [1.23, 11.51, 40.38], [4.86, 2.54, 40.38], [4.23, 8.68, 40.38], [1.87, 5.36, 40.38], [1.24, 2.09, 40.38], [4.85, 11.96, 40.38], [4.23, 5.81, 40.38], [1.86, 8.23, 40.38], [0.21, 10.19, 38.63], [5.88, 3.86, 38.63], [2.89, 4.05, 38.63], [3.2, 10.0, 38.63], [1.44, 8.54, 38.37], [4.65, 5.5, 38.37], [1.66, 2.4, 38.37], [4.43, 11.65, 38.37], [0.05, 7.03, 38.2], [3.04, 0.87, 38.19], [0.05, 0.88, 38.0], [3.04, 7.02, 37.99], [1.2, 11.54, 36.39], [4.89, 2.23, 36.38], [4.13, 8.39, 36.37], [1.96, 5.36, 36.32], [1.37, 2.76, 36.36], [4.78, 11.37, 36.37], [4.41, 5.25, 36.35], [1.64, 8.91, 36.35], [0.1, 0.87, 34.55], [3.03, 7.12, 34.63], [0.03, 6.97, 34.36], [3.11, 0.94, 34.56], [4.67, 5.33, 34.3], [1.4, 8.48, 34.34], [4.53, 11.51, 34.31], [1.6, 2.31, 34.35], [5.97, 3.84, 34.11], [0.12, 10.16, 34.16], [3.1, 10.09, 34.32], [2.94, 4.09, 34.4], [1.81, 11.15, 32.48], [4.32, 2.03, 32.53], [4.21, 8.18, 32.57], [1.82, 5.02, 32.48], [2.01, 2.63, 32.28], [4.17, 11.95, 32.29], [4.08, 5.79, 32.31], [1.93, 8.76, 32.3]], "largest_force_eV_per_A": 0.012}, "notes_on_the_results": {"warnings": ["In the slab of PbZrO₃, the elements' potentials have shifted from the bulk's by amounts that differ by 0.29 eV, and their mean places its edges."]}, "run_times": ["structure search with the learned potential PET-MAD and D3 (240 atoms): 946 s on 16 vCPUs (AMD EPYC).", "r²SCAN+rVV10 potentials and edges of a bulk crystal in our DFT code, 2 runs (20 to 40 atoms): 7 to 16 s each on 16 vCPUs (AMD EPYC, Intel Xeon).", "HSE06 band edges of a bulk crystal in our DFT code, 2 runs (20 to 40 atoms): 10 to 50 s each on 60 vCPUs (AMD EPYC).", "r²SCAN+rVV10 relaxation of a slab in our DFT code, 7 runs (120 to 240 atoms): 125 to 3,657 s each on 16 vCPUs (AMD EPYC, Intel Xeon).", "r²SCAN+rVV10 single point of a slab in our DFT code, 7 runs (120 to 240 atoms): 93 to 933 s each on 16 vCPUs (Intel Xeon)."]}